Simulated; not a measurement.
{"series": "Selective deposition: each precursor on a layer of benzotriazole on amorphous Al₂O₃ with 7.2 OH per nm²", "what_changes": "the precursor", "about": "These values are gathered from the members' own records, and the series may have further members that aren't given here. A pair of members is compared in the methods that have both. The methods disagree on it if two put it in opposite orders, each by more than any stated margin, and it's otherwise too close to tell if one is within that margin. Signs are counted likewise. A percentage is null where the mean size is within the margin. Agreement between methods doesn't show that they're right.", "quantities": [{"quantity": "the whole precursor's adsorption energy on the full layer, in eV", "methods_and_checks": ["Plane-wave PAW DFT on slabs in the DFT code. Learned potentials proposed the structures, r²SCAN+rVV10 converged them, and any other method is a single point on those. Energies have no zero-point terms. Each member has the fastest of its searched reactions, by transition-state theory at 250 °C and 10 Pa, so the sort can change along the series. A product can fall back until its by-product leaves, or until a further step uses it up, which is assumed to take a second. An H atom that splits off an arriving molecule on a metal is assumed not to return. The layer is one packing in a small periodic cell, on an ideal slab, and a missing molecule repeats in every cell. A real layer has a range of gaps, and boundaries and dirt, and can spread aside to make room. A co-reactant can also change it, as by hydrolysing a silane's remaining ligands. So these numbers don't say whether a real film grows. No barrier in a layer has been checked against a measurement. Forty cases on layers were searched again, from another seed and with twice the effort. In r²SCAN+rVV10, 76 bound states moved by 0.06 eV on average (5% of the binding), and three were lower by 0.2 to 0.9 eV. 126 reactions' tops moved by 0.15 eV (13% of their mean distance from the gas's level): 12 were lower by 0.2 to 1.3 eV, and 14 higher by 0.2 to 1.0. So the fastest rate at 250 °C moved over a hundredfold on 17 of 75 faces. Both searches share their potentials and their rules for sites, and can miss the same path. These are calculated steps on ideal slabs, and no forecast of whether or where a film grows, even where the methods agree. A rule that we built on such steps called 22 of 50 published cases of selective deposition rightly (44%), where always saying “no selectivity” gets 25."], "members": [{"member": "Mo(CO)₆ [hexacarbonylmolybdenum]", "r²SCAN+rVV10": -0.61, "rev-vdW-DF2": -0.48, "optB88-vdW": -0.76, "HSE06-D3(BJ)": -0.64, "ωB97M-V": -0.67}, {"member": "MoCl₅ [molybdenum pentachloride]", "r²SCAN+rVV10": -0.61, "rev-vdW-DF2": -0.53, "optB88-vdW": -0.74, "HSE06-D3(BJ)": -0.71}, {"member": "MoO₂Cl₂ [dichlorodioxomolybdenum]", "r²SCAN+rVV10": -0.5, "rev-vdW-DF2": -0.41, "optB88-vdW": -0.6, "HSE06-D3(BJ)": -0.6, "ωB97M-V": -0.55}], "agreement": {"margin": 0.1, "all methods": {"on_each_member's_sign": {"agree": 3, "disagree": 0}, "on_each_pair's_order": {"agree": 1, "disagree": 0, "too_close_to_tell": 2}}, "rev-vdW-DF2 against r²SCAN+rVV10": {"on_each_member's_sign": {"agree": 3, "disagree": 0}, "on_each_pair's_order": {"agree": 1, "disagree": 0, "too_close_to_tell": 2}, "mean_difference": 0.1, "mean_absolute_difference_as_percent_of_the_mean_size": 17.4, "mean_absolute_difference_in_changes_between_members_as_percent_of_their_mean_size": null}, "optB88-vdW against r²SCAN+rVV10": {"on_each_member's_sign": {"agree": 3, "disagree": 0}, "on_each_pair's_order": {"agree": 2, "disagree": 0, "too_close_to_tell": 1}, "mean_difference": -0.127, "mean_absolute_difference_as_percent_of_the_mean_size": 22.1, "mean_absolute_difference_in_changes_between_members_as_percent_of_their_mean_size": null}, "HSE06-D3(BJ) against r²SCAN+rVV10": {"on_each_member's_sign": {"agree": 3, "disagree": 0}, "on_each_pair's_order": {"agree": 1, "disagree": 0, "too_close_to_tell": 2}, "mean_difference": -0.0767, "mean_absolute_difference_as_percent_of_the_mean_size": 13.4, "mean_absolute_difference_in_changes_between_members_as_percent_of_their_mean_size": null}, "ωB97M-V against r²SCAN+rVV10": {"on_each_member's_sign": {"agree": 2, "disagree": 0}, "on_each_pair's_order": {"agree": 1, "disagree": 0}, "mean_difference": -0.055, "mean_absolute_difference_as_percent_of_the_mean_size": 9.9, "mean_absolute_difference_in_changes_between_members_as_percent_of_their_mean_size": 9.1}}}, {"quantity": "the energy of the fastest reaction's top on the full layer, from the reactants, in eV", "methods_and_checks": ["Plane-wave PAW DFT on slabs in the DFT code. Learned potentials proposed the structures, r²SCAN+rVV10 converged them, and any other method is a single point on those. Energies have no zero-point terms. Each member has the fastest of its searched reactions, by transition-state theory at 250 °C and 10 Pa, so the sort can change along the series. A product can fall back until its by-product leaves, or until a further step uses it up, which is assumed to take a second. An H atom that splits off an arriving molecule on a metal is assumed not to return. The layer is one packing in a small periodic cell, on an ideal slab, and a missing molecule repeats in every cell. A real layer has a range of gaps, and boundaries and dirt, and can spread aside to make room. A co-reactant can also change it, as by hydrolysing a silane's remaining ligands. So these numbers don't say whether a real film grows. No barrier in a layer has been checked against a measurement. Forty cases on layers were searched again, from another seed and with twice the effort. In r²SCAN+rVV10, 76 bound states moved by 0.06 eV on average (5% of the binding), and three were lower by 0.2 to 0.9 eV. 126 reactions' tops moved by 0.15 eV (13% of their mean distance from the gas's level): 12 were lower by 0.2 to 1.3 eV, and 14 higher by 0.2 to 1.0. So the fastest rate at 250 °C moved over a hundredfold on 17 of 75 faces. Both searches share their potentials and their rules for sites, and can miss the same path. These are calculated steps on ideal slabs, and no forecast of whether or where a film grows, even where the methods agree. A rule that we built on such steps called 22 of 50 published cases of selective deposition rightly (44%), where always saying “no selectivity” gets 25."], "members": [{"member": "Mo(CO)₆ [hexacarbonylmolybdenum]", "note": "[C₆H₄N₃]* + Mo(CO)₆ → [C₆H₄N₃]Mo(CO)₅* + CO, where the inhibitor's group is in square brackets.", "r²SCAN+rVV10": 1.13, "rev-vdW-DF2": 1.33, "optB88-vdW": 0.94, "HSE06-D3(BJ)": 1.19, "ωB97M-V": 0.94}, {"member": "MoCl₅ [molybdenum pentachloride]", "note": "[C₆H₄N₃]* + MoCl₅ → Cl* + [C₆H₄N₃]MoCl₄, where the inhibitor's group is in square brackets. Its top is a constrained structure, and no saddle. Somewhere on its path other bonds changed too, or an inhibitor was pushed up.", "r²SCAN+rVV10": 1.69, "rev-vdW-DF2": 1.66, "optB88-vdW": 1.41, "HSE06-D3(BJ)": 1.73}, {"member": "MoO₂Cl₂ [dichlorodioxomolybdenum]", "note": "O–H* + MoO₂Cl₂ → O–MoO₂Cl* + HCl.", "r²SCAN+rVV10": 0.98, "rev-vdW-DF2": 1.15, "optB88-vdW": 0.91, "HSE06-D3(BJ)": 1.04, "ωB97M-V": 0.93}], "agreement": {"margin": 0.1, "all methods": {"on_each_member's_sign": {"agree": 3, "disagree": 0}, "on_each_pair's_order": {"agree": 2, "disagree": 0, "too_close_to_tell": 1}}, "rev-vdW-DF2 against r²SCAN+rVV10": {"on_each_member's_sign": {"agree": 3, "disagree": 0}, "on_each_pair's_order": {"agree": 3, "disagree": 0}, "mean_difference": 0.113, "mean_absolute_difference_as_percent_of_the_mean_size": 10.5, "mean_absolute_difference_in_changes_between_members_as_percent_of_their_mean_size": 32.4}, "optB88-vdW against r²SCAN+rVV10": {"on_each_member's_sign": {"agree": 3, "disagree": 0}, "on_each_pair's_order": {"agree": 2, "disagree": 0, "too_close_to_tell": 1}, "mean_difference": -0.18, "mean_absolute_difference_as_percent_of_the_mean_size": 14.2, "mean_absolute_difference_in_changes_between_members_as_percent_of_their_mean_size": 29.6}, "HSE06-D3(BJ) against r²SCAN+rVV10": {"on_each_member's_sign": {"agree": 3, "disagree": 0}, "on_each_pair's_order": {"agree": 3, "disagree": 0}, "mean_difference": 0.0533, "mean_absolute_difference_as_percent_of_the_mean_size": 4.2, "mean_absolute_difference_in_changes_between_members_as_percent_of_their_mean_size": 2.8}, "ωB97M-V against r²SCAN+rVV10": {"on_each_member's_sign": {"agree": 2, "disagree": 0}, "on_each_pair's_order": {"agree": 0, "disagree": 0, "too_close_to_tell": 1}, "mean_difference": -0.12, "mean_absolute_difference_as_percent_of_the_mean_size": 11.4, "mean_absolute_difference_in_changes_between_members_as_percent_of_their_mean_size": 93.3}}}, {"quantity": "the whole precursor's adsorption energy on the layer with one molecule missing, in eV", "methods_and_checks": ["Plane-wave PAW DFT on slabs in the DFT code. Learned potentials proposed the structures, r²SCAN+rVV10 converged them, and any other method is a single point on those. Energies have no zero-point terms. Each member has the fastest of its searched reactions, by transition-state theory at 250 °C and 10 Pa, so the sort can change along the series. A product can fall back until its by-product leaves, or until a further step uses it up, which is assumed to take a second. An H atom that splits off an arriving molecule on a metal is assumed not to return. The layer is one packing in a small periodic cell, on an ideal slab, and a missing molecule repeats in every cell. A real layer has a range of gaps, and boundaries and dirt, and can spread aside to make room. A co-reactant can also change it, as by hydrolysing a silane's remaining ligands. So these numbers don't say whether a real film grows. No barrier in a layer has been checked against a measurement. Forty cases on layers were searched again, from another seed and with twice the effort. In r²SCAN+rVV10, 76 bound states moved by 0.06 eV on average (5% of the binding), and three were lower by 0.2 to 0.9 eV. 126 reactions' tops moved by 0.15 eV (13% of their mean distance from the gas's level): 12 were lower by 0.2 to 1.3 eV, and 14 higher by 0.2 to 1.0. So the fastest rate at 250 °C moved over a hundredfold on 17 of 75 faces. Both searches share their potentials and their rules for sites, and can miss the same path. These are calculated steps on ideal slabs, and no forecast of whether or where a film grows, even where the methods agree. A rule that we built on such steps called 22 of 50 published cases of selective deposition rightly (44%), where always saying “no selectivity” gets 25."], "members": [{"member": "Mo(CO)₆ [hexacarbonylmolybdenum]", "r²SCAN+rVV10": -0.83, "rev-vdW-DF2": -0.64, "optB88-vdW": -1.01, "HSE06-D3(BJ)": -0.83, "ωB97M-V": -0.88}, {"member": "MoCl₅ [molybdenum pentachloride]", "r²SCAN+rVV10": -1.56, "rev-vdW-DF2": -1.35, "optB88-vdW": -1.64, "HSE06-D3(BJ)": -1.54}, {"member": "MoO₂Cl₂ [dichlorodioxomolybdenum]", "r²SCAN+rVV10": -1.33, "rev-vdW-DF2": -1.19, "optB88-vdW": -1.37, "HSE06-D3(BJ)": -1.39, "ωB97M-V": -1.33}], "agreement": {"margin": 0.1, "all methods": {"on_each_member's_sign": {"agree": 3, "disagree": 0}, "on_each_pair's_order": {"agree": 3, "disagree": 0}}, "rev-vdW-DF2 against r²SCAN+rVV10": {"on_each_member's_sign": {"agree": 3, "disagree": 0}, "on_each_pair's_order": {"agree": 3, "disagree": 0}, "mean_difference": 0.18, "mean_absolute_difference_as_percent_of_the_mean_size": 14.5, "mean_absolute_difference_in_changes_between_members_as_percent_of_their_mean_size": 9.6}, "optB88-vdW against r²SCAN+rVV10": {"on_each_member's_sign": {"agree": 3, "disagree": 0}, "on_each_pair's_order": {"agree": 3, "disagree": 0}, "mean_difference": -0.1, "mean_absolute_difference_as_percent_of_the_mean_size": 8.1, "mean_absolute_difference_in_changes_between_members_as_percent_of_their_mean_size": 19.2}, "HSE06-D3(BJ) against r²SCAN+rVV10": {"on_each_member's_sign": {"agree": 3, "disagree": 0}, "on_each_pair's_order": {"agree": 3, "disagree": 0}, "mean_difference": -0.0133, "mean_absolute_difference_as_percent_of_the_mean_size": 2.2, "mean_absolute_difference_in_changes_between_members_as_percent_of_their_mean_size": 11.0}, "ωB97M-V against r²SCAN+rVV10": {"on_each_member's_sign": {"agree": 2, "disagree": 0}, "on_each_pair's_order": {"agree": 1, "disagree": 0}, "mean_difference": -0.025, "mean_absolute_difference_as_percent_of_the_mean_size": 2.3, "mean_absolute_difference_in_changes_between_members_as_percent_of_their_mean_size": 10.0}}}, {"quantity": "the energy of the fastest reaction's top on the layer with one molecule missing, from the reactants, in eV", "methods_and_checks": ["Plane-wave PAW DFT on slabs in the DFT code. Learned potentials proposed the structures, r²SCAN+rVV10 converged them, and any other method is a single point on those. Energies have no zero-point terms. Each member has the fastest of its searched reactions, by transition-state theory at 250 °C and 10 Pa, so the sort can change along the series. A product can fall back until its by-product leaves, or until a further step uses it up, which is assumed to take a second. An H atom that splits off an arriving molecule on a metal is assumed not to return. The layer is one packing in a small periodic cell, on an ideal slab, and a missing molecule repeats in every cell. A real layer has a range of gaps, and boundaries and dirt, and can spread aside to make room. A co-reactant can also change it, as by hydrolysing a silane's remaining ligands. So these numbers don't say whether a real film grows. No barrier in a layer has been checked against a measurement. Forty cases on layers were searched again, from another seed and with twice the effort. In r²SCAN+rVV10, 76 bound states moved by 0.06 eV on average (5% of the binding), and three were lower by 0.2 to 0.9 eV. 126 reactions' tops moved by 0.15 eV (13% of their mean distance from the gas's level): 12 were lower by 0.2 to 1.3 eV, and 14 higher by 0.2 to 1.0. So the fastest rate at 250 °C moved over a hundredfold on 17 of 75 faces. Both searches share their potentials and their rules for sites, and can miss the same path. These are calculated steps on ideal slabs, and no forecast of whether or where a film grows, even where the methods agree. A rule that we built on such steps called 22 of 50 published cases of selective deposition rightly (44%), where always saying “no selectivity” gets 25."], "members": [{"member": "Mo(CO)₆ [hexacarbonylmolybdenum]", "note": "[C₆H₄N₃]* + Mo(CO)₆ → [C₆H₄N₃]Mo(CO)₅* + CO, where the inhibitor's group is in square brackets.", "r²SCAN+rVV10": 0.69, "rev-vdW-DF2": 0.88, "optB88-vdW": 0.52, "HSE06-D3(BJ)": 0.75, "ωB97M-V": 0.59}, {"member": "MoCl₅ [molybdenum pentachloride]", "note": "O–H* + MoCl₅ → O–MoCl₄* + HCl. Its top is a constrained structure, and no saddle. The path was still rising at its top, so the true one may be higher, unless that rise was only the springs' strain. Somewhere on its path other bonds changed too, or an inhibitor was pushed up.", "r²SCAN+rVV10": -0.45, "rev-vdW-DF2": -0.24, "optB88-vdW": -0.55, "HSE06-D3(BJ)": -0.52}, {"member": "MoO₂Cl₂ [dichlorodioxomolybdenum]", "note": "O–H* + MoO₂Cl₂ → O–MoO₂Cl* + HCl. Somewhere on its path other bonds changed too, or an inhibitor was pushed up.", "r²SCAN+rVV10": -0.39, "rev-vdW-DF2": -0.19, "optB88-vdW": -0.42, "HSE06-D3(BJ)": -0.42, "ωB97M-V": -0.29}], "agreement": {"margin": 0.1, "all methods": {"on_each_member's_sign": {"agree": 3, "disagree": 0}, "on_each_pair's_order": {"agree": 2, "disagree": 0, "too_close_to_tell": 1}}, "rev-vdW-DF2 against r²SCAN+rVV10": {"on_each_member's_sign": {"agree": 3, "disagree": 0}, "on_each_pair's_order": {"agree": 2, "disagree": 0, "too_close_to_tell": 1}, "mean_difference": 0.2, "mean_absolute_difference_as_percent_of_the_mean_size": 39.2, "mean_absolute_difference_in_changes_between_members_as_percent_of_their_mean_size": 1.8}, "optB88-vdW against r²SCAN+rVV10": {"on_each_member's_sign": {"agree": 3, "disagree": 0}, "on_each_pair's_order": {"agree": 2, "disagree": 0, "too_close_to_tell": 1}, "mean_difference": -0.1, "mean_absolute_difference_as_percent_of_the_mean_size": 19.6, "mean_absolute_difference_in_changes_between_members_as_percent_of_their_mean_size": 12.3}, "HSE06-D3(BJ) against r²SCAN+rVV10": {"on_each_member's_sign": {"agree": 3, "disagree": 0}, "on_each_pair's_order": {"agree": 2, "disagree": 0, "too_close_to_tell": 1}, "mean_difference": -0.0133, "mean_absolute_difference_as_percent_of_the_mean_size": 10.5, "mean_absolute_difference_in_changes_between_members_as_percent_of_their_mean_size": 11.4}, "ωB97M-V against r²SCAN+rVV10": {"on_each_member's_sign": {"agree": 2, "disagree": 0}, "on_each_pair's_order": {"agree": 1, "disagree": 0}, "mean_difference": 0.0, "mean_absolute_difference_as_percent_of_the_mean_size": 18.5, "mean_absolute_difference_in_changes_between_members_as_percent_of_their_mean_size": 18.5}}}]}